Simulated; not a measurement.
{"formula": "Sc5AlSb2", "space_group": "I4/mcm", "property": "a calculation that gave no result", "of": {"calculation": "magnetocrystalline anisotropy", "settings": {"functional": "r2SCAN", "self-consistent": false}}, "method": {"name": "magnetocrystalline anisotropy, for the crystal as relaxed in r²SCAN", "program": "dft"}, "notes": ["The remaining notes are on the crystal's structure and ground state.", "r²SCAN can give a metal moments that are too large, or that the real one lacks, and can choose the wrong order."], "structure": {"cell": {"a": 11.205, "c": 5.677}, "sites": [["Sc", "4b", 0, 0.5, 0.25], ["Sc", "16k", 0.0781, 0.2148, 0], ["Al", "4a", 0, 0, 0.25], ["Sb", "8h", 0.161, 0.661, 0]], "relaxed_in": "r²SCAN", "starting_structure": "a guess, made by putting other elements into another crystal's structure, and relaxing or resizing it with learned potentials"}, "ground_state": {"method": "r²SCAN", "program": "dft", "energy_above_hull_meV_per_atom": 0, "magnetic_order": "ferromagnetic"}, "notes_on_the_results": {"notes": ["The anisotropy is not settled, since the spins' response to spin–orbit coupling could not be solved."]}, "run_times": {"this_calculation": ["r²SCAN single point with force-theorem magnetic anisotropy, stopped by an error (16 atoms, 192 k-points, spin-polarised): 81 s on 16 vCPUs (AMD EPYC)."]}}